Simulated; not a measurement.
{"material": "R-3m MoB₂(01-12) on P-6m2 InSe(0001)", "family": "metals on semiconductors and insulators", "design": {"substrate": "InSe P-6m2", "film": "MoB2", "fit": 1}, "method": "One abrupt interface between two stoichiometric slabs in vacuum, at 0 K, with the film strained to the substrate. Indices are on the axes of each space group's standard setting. Each crystal was relaxed beforehand in r²SCAN+rVV10 in VASP. The learned potential PET-MAD ranked its faces and endings, and with D3 chose the arrangement, and but for magnetic metals and some other magnets set the film's thinning and inner displacements and each slab's far face, which DFT holds as they are. r²SCAN+rVV10 in our DFT code (PAW, 480 eV, dipole correction) relaxed up to 6 Å on each side of the interface, and the same atoms of each slab alone, for up to three pairs of endings. The values are those of the pair with the highest work of separation less the cost of its two cuts, which is the potential's less what the bare slabs gain in DFT. Band edges are those of the unstrained bulk crystals in HSE06, plus any spin–orbit shift from r²SCAN in VASP, lined up by the atoms' potentials in each slab's middle, and followed to the interface along any field there.", "check_against_measurements": {"summary": "The barriers were compared with published measurements on 249 pairs, whatever face was measured and with a pair's two barriers related by its measured gap, and were 0.45 eV off for electrons and 0.53 for holes (root mean square), with the largest misses on wide gaps. Their differences between two substrates under one metal beat predicting none, though for electrons only narrowly without the gaps of over 5 eV, but those between two metals on one substrate didn't: they were 0.44 eV off against 0.38, though 70% of those measured at 0.2 eV or more had the right sign. The works were compared with those of 62 pairs, mostly from liquid drops on ceramics or glass and then raised by 28% (the median by which the solid metals' calculated surface energies exceed their liquids' measured surface tensions), and were 0.76 J/m² too high on average, most of all on nitrides, SiC and diamond, and their differences were worse than predicting none (1.04 against 0.54 J/m²). The dipole is unchecked. Where two metals' barriers were calculated to differ by 0.65 eV or more, the measured difference was typically a third of that, so a ranking of metals is the calculation's, and may not hold in real contacts. The 25 electron barriers that were calculated at 0.6 eV or less, with 1.5 eV or more for holes, were 0.5 eV too low on average. About a fifth of the library was added after this comparison: most of its magnets, ordered alloys and semimetals, every crystal of over 24 atoms, and those with Pr, Nd or a noble gas. Eleven electron barriers with those metals, seven of them Cr's, were then 0.77 eV off, or 0.43 without Cr on BN, which was 2.2 eV too low. Three more were stopped unfinished.", "properties": {"electron barrier": {"bar": "missed, with an error in a change of substrate of 0.63 eV, against a bar of 0.40 and 1.31 for predicting no change", "least_change_taken_as_resolved": "0.65 eV"}, "hole barrier": {"bar": "missed, with an error in a change of substrate of 0.80 eV, against a bar of 0.40 and 1.71 for predicting no change", "least_change_taken_as_resolved": "0.8 eV"}}, "failed": {"a barrier's change between two metals on one substrate": "an error of 0.44 eV, against a bar of 0.40 and 0.38 for predicting no change", "work of separation": "an error in a change of 1.04 J/m², against a bar of 0.45 and 0.54 for predicting no change"}}, "known_limit": "Against measurements of liquid metals on crystals with a gap, this method's works of separation did worse than predicting no change. They are those of ideal, clean faces, and can be many times the measured ones, above all on diamond, SiC and nitrides.", "warnings": ["Nothing tests how far the two crystals would react in time, or whether this interface could be grown. Other faces, endings or oxygen contents can give very different values."], "caution": "Some of these results are doubtful; see the notes after them.", "substrate": {"formula": "InSe", "space_group": "P-6m2", "lattice_lengths_A": [4.026, 4.026, 16.891], "face": "(0001)", "cells_in_the_ending": 1, "outer_planes_before_relaxing": "Se, In at 1.3 Å", "on_the_relaxed_bare_face": "each element's outermost atom lies at a depth of 0.0 Å for Se and 1.3 Å for In", "hse06_gap_eV": 1.1, "r2scan_rvv10_gap_without_spin_orbit_coupling_eV": 0.79, "spin_orbit_coupling_included": true, "bare_ionisation_energy_eV": 5.66, "bare_electron_affinity_eV": 4.56}, "film": {"formula": "MoB2", "space_group": "R-3m", "lattice_lengths_A": [3.009, 3.009, 20.905], "face": "(01-12)", "cells_in_the_ending": 1, "outer_planes_before_relaxing": "Mo, B₂ at 0.5 Å, B₂ at 1.3 Å, Mo at 1.8 Å", "on_the_relaxed_bare_face": "each element's outermost atom lies at a depth of 0.0 Å for Mo and 0.2 Å for B", "note": "The lattice lengths are the unstrained crystal's, and the bare levels the strained film's.", "bare_work_function_eV": 4.2}, "fit": "4 cells of MoB₂(01-12) on 6 of InSe(0001), with [01-1-1] along [1-100], in 84.2 Å² and 216 atoms; the film is strained by +0.3% and −2.9% in the plane and +0.8% along its normal", "values": {"electron_barrier_eV": -0.11, "hole_barrier_eV": 1.21, "work_of_separation_J_per_m2": 0.96, "shortest_distance_across_A": 2.58, "interface_dipole_eV": -0.25}, "standard_errors": {"electron_barrier_eV": 0.2, "hole_barrier_eV": 0.2, "interface_dipole_eV": 0.2}, "definitions": {"electron_barrier_eV": "The substrate's conduction edge less the Fermi level.", "hole_barrier_eV": "The Fermi level less the substrate's valence edge.", "work_of_separation_J_per_m2": "The energy to part the interface into two relaxed slabs, with the film still strained.", "shortest_distance_across_A": "The shortest distance between an atom of the substrate and one of the film.", "interface_dipole_eV": "How far joining raises the film's levels against the substrate's, from where a common vacuum level puts them.", "standard_errors": "Rough allowances for tied endings, a field in a slab, charge in r²SCAN's bands or a semimetal's gap on the k-mesh. They aren't statistical, and leave out the method's own error."}, "search": ["the learned potential PET-MAD, with D3's dispersion, relaxed 32 placings, and has a work of separation of 0.99 J/m² for this one", "InSe ends, before relaxing and in one cell of its face, in Se, In at 1.3 Å", "MoB₂ ends, before relaxing and in one cell of its face, in Mo, B₂ at 0.5 Å, B₂ at 1.3 Å, Mo at 1.8 Å"], "other_endings": [], "bonding": "shortest distance across 2.58 Å (Mo–Se, the film's atom first); contacts within 1.17 times their covalent radii and 0.7 Å of both atoms' shortest: Mo–Se 4.7 per nm² at 2.58–2.70 Å", "structure": {"cell_A": [[0.0, 6.973, 0.0], [-12.078, 0.0, 0.0], [0.0, 0.0, 60.48]], "symbols": "Se In In Se Se In In Se Se In In Se Se In In Se Se In In Se Se In In Se Se In In Se Se In In Se Se In In Se Se In In Se Se In In Se Se In In Se Se In In Se Se In In Se Se In In Se Se In In Se Se In In Se Se In In Se Se In In Se Se In In Se Se In In Se Se In In Se Se In In Se Se In In Se Mo B B B B Mo Mo B B B B Mo Mo B B B B Mo Mo B B B B Mo Mo B B B B Mo Mo B B B B Mo Mo B B B B Mo Mo B B B B Mo Mo B B B B Mo Mo B B B B Mo Mo B B B B Mo Mo B B B B Mo Mo B B B B Mo Mo B B B B Mo Mo B B B B Mo Mo B B B B Mo Mo B B B B Mo Mo B B B B Mo Mo B B B B Mo Mo B B B B Mo", "substrate_atoms": 96, "positions_from_the_learned_potential_A": [[-8.05, 0.01, 7.85], [-8.05, 2.33, 9.12], [-8.05, 2.32, 11.91], [-8.05, 0.0, 13.18], [-6.04, 1.16, 16.3], [-8.05, 0.0, 17.57], [-8.05, 0.0, 20.35], [-6.04, 1.16, 21.62], [-8.05, 0.0, 24.74], [-8.05, 2.32, 26.01], [-8.05, 2.32, 28.8], [-8.05, 0.0, 30.07], [-6.04, 1.16, 33.19], [-8.06, 0.0, 34.45], [-8.05, 6.83, 37.29], [-5.97, 1.13, 38.43], [-10.06, 3.49, 7.85], [-10.06, 5.82, 9.12], [-10.06, 5.81, 11.91], [-10.06, 3.49, 13.18], [-8.05, 4.65, 16.3], [-10.06, 3.49, 17.57], [-10.06, 3.49, 20.35], [-8.05, 4.65, 21.62], [-10.06, 3.49, 24.74], [-10.06, 5.81, 26.01], [-10.06, 5.81, 28.8], [-10.06, 3.49, 30.07], [-8.05, 4.65, 33.19], [-10.07, 3.48, 34.45], [-10.05, 3.48, 37.28], [-8.03, 4.58, 38.61], [-4.02, 0.01, 7.85], [-4.02, 2.33, 9.12], [-4.03, 2.32, 11.91], [-4.03, 0.0, 13.18], [-2.01, 1.16, 16.3], [-4.03, 0.0, 17.57], [-4.03, 0.0, 20.35], [-2.01, 1.16, 21.62], [-4.03, 0.0, 24.74], [-4.03, 2.32, 26.01], [-4.03, 2.32, 28.8], [-4.03, 0.0, 30.07], [-2.01, 1.16, 33.19], [-4.03, 6.97, 34.41], [-4.0, 6.84, 37.17], [-2.04, 1.13, 38.42], [-6.03, 3.49, 7.85], [-6.03, 5.82, 9.12], [-6.04, 5.81, 11.91], [-6.04, 3.49, 13.18], [-4.03, 4.65, 16.3], [-6.04, 3.49, 17.57], [-6.04, 3.49, 20.35], [-4.03, 4.65, 21.62], [-6.04, 3.49, 24.74], [-6.04, 5.81, 26.01], [-6.04, 5.81, 28.8], [-6.04, 3.49, 30.07], [-4.03, 4.65, 33.19], [-6.04, 3.49, 34.44], [-6.0, 3.54, 37.24], [-4.01, 4.64, 38.59], [-12.07, 0.01, 7.85], [-12.07, 2.33, 9.12], [-12.08, 2.32, 11.91], [0.0, 0.0, 13.18], [-10.06, 1.16, 16.3], [0.0, 0.0, 17.57], [0.0, 0.0, 20.35], [-10.06, 1.16, 21.62], [0.0, 0.0, 24.74], [-12.08, 2.32, 26.01], [-12.08, 2.32, 28.8], [0.0, 0.0, 30.07], [-10.06, 1.16, 33.19], [-12.08, 0.0, 34.45], [-12.03, 6.83, 37.28], [-10.04, 1.16, 38.68], [-2.01, 3.49, 7.85], [-2.01, 5.82, 9.12], [-2.01, 5.81, 11.91], [-2.01, 3.49, 13.18], [0.0, 4.65, 16.3], [-2.01, 3.49, 17.57], [-2.01, 3.49, 20.35], [0.0, 4.65, 21.62], [-2.01, 3.49, 24.74], [-2.01, 5.81, 26.01], [-2.01, 5.81, 28.8], [-2.01, 3.49, 30.07], [0.0, 4.65, 33.19], [-2.02, 3.49, 34.44], [-2.01, 3.54, 37.25], [-12.06, 4.58, 38.61], [-0.97, 0.27, 52.63], [-2.48, 5.63, 52.35], [-0.97, 2.36, 51.88], [-2.48, 1.63, 51.62], [-0.97, 5.29, 51.66], [-2.48, 3.75, 50.94], [-2.48, 6.7, 50.23], [-0.97, 5.07, 49.79], [-2.48, 1.83, 49.64], [-0.97, 1.02, 48.99], [-2.48, 4.82, 48.93], [-0.97, 3.15, 48.45], [-0.97, 6.09, 47.69], [-2.48, 4.43, 47.21], [-0.97, 1.23, 47.14], [-11.54, 0.41, 46.45], [-0.97, 4.18, 46.37], [-2.48, 2.52, 45.9], [-11.54, 5.47, 45.14], [-0.97, 3.79, 44.66], [-2.48, 0.62, 44.59], [-0.97, 6.78, 43.93], [-11.54, 3.55, 43.81], [-0.98, 1.92, 43.37], [-0.97, 4.86, 42.64], [-2.48, 3.29, 41.95], [-0.96, 0.01, 41.98], [-11.54, 6.24, 41.67], [-0.96, 2.96, 41.27], [-2.47, 1.35, 40.91], [-3.99, 0.27, 52.63], [-5.5, 5.63, 52.35], [-3.99, 2.36, 51.88], [-5.5, 1.63, 51.62], [-3.99, 5.29, 51.66], [-5.5, 3.75, 50.94], [-5.5, 6.7, 50.23], [-3.99, 5.07, 49.79], [-5.5, 1.83, 49.64], [-3.99, 1.02, 48.99], [-5.5, 4.82, 48.93], [-3.99, 3.15, 48.45], [-3.99, 6.09, 47.69], [-5.5, 4.43, 47.21], [-3.99, 1.23, 47.14], [-2.48, 0.41, 46.45], [-3.99, 4.18, 46.37], [-5.5, 2.52, 45.9], [-2.48, 5.47, 45.14], [-3.99, 3.8, 44.66], [-5.5, 0.62, 44.59], [-3.99, 6.78, 43.94], [-2.48, 3.55, 43.8], [-3.99, 1.91, 43.37], [-3.99, 4.86, 42.64], [-5.5, 3.29, 41.95], [-3.99, 0.02, 42.0], [-2.48, 6.25, 41.68], [-3.99, 2.95, 41.26], [-5.52, 1.35, 40.91], [-7.01, 0.27, 52.63], [-8.52, 5.63, 52.35], [-7.01, 2.36, 51.88], [-8.52, 1.63, 51.62], [-7.01, 5.29, 51.66], [-8.52, 3.75, 50.94], [-8.52, 6.7, 50.23], [-7.01, 5.07, 49.79], [-8.52, 1.83, 49.64], [-7.01, 1.02, 48.99], [-8.52, 4.82, 48.93], [-7.01, 3.15, 48.45], [-7.01, 6.09, 47.69], [-8.52, 4.43, 47.21], [-7.01, 1.23, 47.14], [-5.5, 0.41, 46.45], [-7.01, 4.18, 46.37], [-8.52, 2.52, 45.9], [-5.5, 5.47, 45.14], [-7.01, 3.79, 44.66], [-8.52, 0.62, 44.59], [-7.01, 6.78, 43.93], [-5.5, 3.55, 43.8], [-7.0, 1.92, 43.36], [-7.01, 4.86, 42.64], [-8.51, 3.29, 41.97], [-7.02, 0.02, 41.98], [-5.5, 6.25, 41.68], [-7.02, 2.96, 41.27], [-8.56, 1.35, 40.91], [-10.03, 0.27, 52.63], [-11.54, 5.63, 52.35], [-10.03, 2.36, 51.88], [-11.54, 1.63, 51.62], [-10.03, 5.29, 51.66], [-11.54, 3.75, 50.94], [-11.54, 6.7, 50.23], [-10.03, 5.07, 49.79], [-11.54, 1.83, 49.64], [-10.03, 1.02, 48.99], [-11.54, 4.82, 48.93], [-10.03, 3.15, 48.45], [-10.03, 6.09, 47.69], [-11.54, 4.43, 47.21], [-10.03, 1.23, 47.14], [-8.52, 0.41, 46.45], [-10.03, 4.18, 46.37], [-11.54, 2.52, 45.9], [-8.52, 5.47, 45.13], [-10.03, 3.79, 44.66], [-11.54, 0.62, 44.59], [-10.03, 6.78, 43.94], [-8.52, 3.55, 43.8], [-10.03, 1.92, 43.36], [-10.03, 4.86, 42.64], [-11.54, 3.29, 41.97], [-10.03, 0.02, 42.02], [-8.53, 6.24, 41.66], [-10.03, 3.0, 41.31], [-11.51, 1.35, 40.91]], "relaxed_positions_A": [[-8.05, 0.01, 7.85], [-8.05, 2.33, 9.12], [-8.05, 2.32, 11.91], [-8.05, 0.0, 13.18], [-6.04, 1.16, 16.3], [-8.05, 0.0, 17.57], [-8.05, 0.0, 20.35], [-6.04, 1.16, 21.62], [-8.05, 0.0, 24.74], [-8.05, 2.32, 26.01], [-8.05, 2.32, 28.8], [-8.05, 0.0, 30.07], [-6.04, 1.16, 33.19], [-8.05, 0.01, 34.45], [-8.12, 6.77, 37.26], [-6.02, 1.03, 38.43], [-10.06, 3.49, 7.85], [-10.06, 5.82, 9.12], [-10.06, 5.81, 11.91], [-10.06, 3.49, 13.18], [-8.05, 4.65, 16.3], [-10.06, 3.49, 17.57], [-10.06, 3.49, 20.35], [-8.05, 4.65, 21.62], [-10.06, 3.49, 24.74], [-10.06, 5.81, 26.01], [-10.06, 5.81, 28.8], [-10.06, 3.49, 30.07], [-8.05, 4.65, 33.19], [-10.06, 3.49, 34.47], [-10.05, 3.44, 37.28], [-8.04, 4.53, 38.62], [-4.02, 0.01, 7.85], [-4.02, 2.33, 9.12], [-4.03, 2.32, 11.91], [-4.03, 0.0, 13.18], [-2.01, 1.16, 16.3], [-4.03, 0.0, 17.57], [-4.03, 0.0, 20.35], [-2.01, 1.16, 21.62], [-4.03, 0.0, 24.74], [-4.03, 2.32, 26.01], [-4.03, 2.32, 28.8], [-4.03, 0.0, 30.07], [-2.01, 1.16, 33.19], [-4.03, 6.97, 34.43], [-4.01, 6.77, 37.18], [-2.0, 1.03, 38.42], [-6.03, 3.49, 7.85], [-6.03, 5.82, 9.12], [-6.04, 5.81, 11.91], [-6.04, 3.49, 13.18], [-4.03, 4.65, 16.3], [-6.04, 3.49, 17.57], [-6.04, 3.49, 20.35], [-4.03, 4.65, 21.62], [-6.04, 3.49, 24.74], [-6.04, 5.81, 26.01], [-6.04, 5.81, 28.8], [-6.04, 3.49, 30.07], [-4.03, 4.65, 33.19], [-6.03, 3.49, 34.46], [-6.02, 3.46, 37.26], [-4.01, 4.56, 38.61], [-12.07, 0.01, 7.85], [-12.07, 2.33, 9.12], [-12.08, 2.32, 11.91], [0.0, 0.0, 13.18], [-10.06, 1.16, 16.3], [0.0, 0.0, 17.57], [0.0, 0.0, 20.35], [-10.06, 1.16, 21.62], [0.0, 0.0, 24.74], [-12.08, 2.32, 26.01], [-12.08, 2.32, 28.8], [0.0, 0.0, 30.07], [-10.06, 1.16, 33.19], [-12.08, 0.0, 34.45], [-11.98, 6.77, 37.26], [-10.05, 1.13, 38.71], [-2.01, 3.49, 7.85], [-2.01, 5.82, 9.12], [-2.01, 5.81, 11.91], [-2.01, 3.49, 13.18], [0.0, 4.65, 16.3], [-2.01, 3.49, 17.57], [-2.01, 3.49, 20.35], [0.0, 4.65, 21.62], [-2.01, 3.49, 24.74], [-2.01, 5.81, 26.01], [-2.01, 5.81, 28.8], [-2.01, 3.49, 30.07], [0.0, 4.65, 33.19], [-2.02, 3.49, 34.46], [-2.01, 3.46, 37.26], [-12.07, 4.53, 38.62], [-0.98, 0.3, 52.66], [-2.48, 5.67, 52.37], [-0.98, 2.39, 51.91], [-2.48, 1.67, 51.64], [-0.97, 5.33, 51.68], [-2.48, 3.79, 50.96], [-2.48, 6.74, 50.25], [-0.97, 5.11, 49.81], [-2.48, 1.87, 49.66], [-0.97, 1.06, 49.02], [-2.48, 4.86, 48.95], [-0.97, 3.19, 48.48], [-0.97, 6.13, 47.71], [-2.48, 4.47, 47.23], [-0.97, 1.27, 47.16], [-11.54, 0.45, 46.47], [-0.97, 4.22, 46.4], [-2.48, 2.56, 45.92], [-11.54, 5.5, 45.15], [-0.97, 3.82, 44.68], [-2.48, 0.65, 44.61], [-0.97, 6.82, 43.95], [-11.54, 3.57, 43.81], [-0.98, 1.93, 43.37], [-0.98, 4.86, 42.66], [-2.48, 3.33, 41.9], [-0.96, 0.03, 42.01], [-11.54, 6.25, 41.66], [-0.97, 3.0, 41.24], [-2.46, 1.35, 40.95], [-4.0, 0.3, 52.66], [-5.5, 5.67, 52.37], [-3.99, 2.39, 51.91], [-5.5, 1.67, 51.64], [-3.99, 5.33, 51.68], [-5.5, 3.79, 50.96], [-5.5, 6.74, 50.25], [-3.99, 5.11, 49.81], [-5.5, 1.87, 49.66], [-3.99, 1.06, 49.02], [-5.5, 4.86, 48.95], [-3.99, 3.19, 48.48], [-3.99, 6.13, 47.71], [-5.5, 4.47, 47.23], [-3.99, 1.27, 47.16], [-2.48, 0.45, 46.47], [-3.99, 4.22, 46.4], [-5.5, 2.56, 45.92], [-2.48, 5.5, 45.15], [-3.99, 3.82, 44.67], [-5.5, 0.65, 44.61], [-3.99, 6.81, 43.95], [-2.48, 3.57, 43.81], [-3.99, 1.92, 43.37], [-3.99, 4.85, 42.66], [-5.5, 3.33, 41.9], [-3.99, 0.03, 41.99], [-2.48, 6.26, 41.68], [-3.99, 2.98, 41.22], [-5.53, 1.35, 40.95], [-7.02, 0.3, 52.66], [-8.52, 5.67, 52.37], [-7.01, 2.39, 51.91], [-8.52, 1.67, 51.64], [-7.01, 5.33, 51.68], [-8.52, 3.79, 50.96], [-8.52, 6.74, 50.25], [-7.01, 5.11, 49.81], [-8.52, 1.87, 49.66], [-7.01, 1.06, 49.02], [-8.52, 4.86, 48.95], [-7.01, 3.19, 48.48], [-7.01, 6.13, 47.71], [-8.52, 4.47, 47.23], [-7.01, 1.27, 47.16], [-5.5, 0.45, 46.47], [-7.01, 4.22, 46.4], [-8.52, 2.56, 45.92], [-5.5, 5.5, 45.15], [-7.01, 3.82, 44.68], [-8.52, 0.65, 44.61], [-7.02, 6.82, 43.95], [-5.5, 3.57, 43.81], [-7.01, 1.93, 43.37], [-7.01, 4.86, 42.66], [-8.52, 3.34, 41.91], [-7.03, 0.03, 42.01], [-5.51, 6.26, 41.68], [-7.02, 3.0, 41.24], [-8.55, 1.36, 40.95], [-10.03, 0.3, 52.66], [-11.54, 5.67, 52.37], [-10.03, 2.39, 51.91], [-11.54, 1.67, 51.64], [-10.03, 5.33, 51.68], [-11.54, 3.79, 50.96], [-11.54, 6.74, 50.25], [-10.03, 5.11, 49.81], [-11.54, 1.87, 49.66], [-10.03, 1.06, 49.02], [-11.54, 4.86, 48.95], [-10.03, 3.19, 48.48], [-10.03, 6.13, 47.71], [-11.54, 4.47, 47.23], [-10.03, 1.27, 47.16], [-8.52, 0.45, 46.47], [-10.03, 4.22, 46.4], [-11.54, 2.56, 45.92], [-8.52, 5.5, 45.15], [-10.03, 3.81, 44.68], [-11.54, 0.65, 44.61], [-10.03, 6.82, 43.95], [-8.52, 3.57, 43.81], [-10.03, 1.93, 43.36], [-10.03, 4.87, 42.66], [-11.55, 3.34, 41.91], [-10.03, 0.03, 42.05], [-8.53, 6.25, 41.66], [-10.03, 3.03, 41.27], [-11.51, 1.36, 40.95]], "largest_force_eV_per_A": 0.043}, "notes_on_the_results": {"warnings": ["The Fermi level has reached r²SCAN's own conduction band, whose carriers hold it back, so the barriers are less sure. The edges are read just behind the relaxed atoms.", "A negative barrier's size isn't reliable, since the edges were corrected after the charge had settled, and the k-mesh misses the band's extremum. It means that there is little or no barrier, and that the other is about the gap."]}, "run_times": ["structure search with the learned potential PET-MAD and D3 (216 atoms): 343 s on 16 vCPUs (AMD EPYC).", "r²SCAN+rVV10 potentials and edges of a bulk crystal in our DFT code (8 atoms): 7 s on 16 vCPUs (AMD EPYC).", "HSE06 band edges of a bulk crystal in our DFT code (8 atoms): 10 s on 16 vCPUs (AMD EPYC).", "r²SCAN+rVV10 relaxation of a slab in our DFT code, 3 runs (96 to 216 atoms): 79 to 932 s each on 16 vCPUs (AMD EPYC).", "r²SCAN+rVV10 single point of a slab in our DFT code (216 atoms): 933 s on 60 vCPUs (AMD EPYC).", "r²SCAN+rVV10 single point of a slab in our DFT code, 2 runs (96 to 120 atoms): 161 to 326 s each on 16 vCPUs (AMD EPYC)."]}